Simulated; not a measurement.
{"formula": "Sr2GaCmO5", "space_group": "Fmmm", "property": "orbital make-up of the electronic states", "method": {"name": "r²SCAN, with Löwdin's projections of the states", "program": "our DFT code", "known_error": "In our tests on 61 crystals, our DFT code and VASP agreed within 0.05 eV on a centre and 1 point on a share nine times in ten, but another choice of orbitals often changes a share by 10 to 60% of itself, and typically moves a centre by 0.1 eV, or by 0.3 for an early metal's d and 0.7 for a metal's p."}, "notes": ["Our DFT code projects the states on free atoms' orbitals, made orthogonal by Löwdin's method, and our own script averages over energy, so counts and shares are approximate.", "A shell's centre is the mean energy of the middle 80% of its filled states, over all its element's atoms, and its marks are the means around their 10% and 90% points. Its count includes its share of the bonds, so a formally empty shell has one too.", "What a shell has below the lowest energy that is counted, as in the 2s bands of N, O and F, is left out, so its count can be short.", "Energies are from the valence-band top, and states are counted down to −12 eV, or −17 for Ga 4s. A shell may have gaps between its marks, so its centre is a mean and needn't be a level. Weight in a distant band can pull a mark far out, and the centre too.", "In reality the 5f states of Cm are much changed by spin–orbit coupling and by correlation, which are left out, so their figures are only a rough guide.", "The shares of the highest filled and the lowest empty state are means over any states that are degenerate with them. Those within 0.3 eV can differ, since a flatter band nearby can outweigh that state.", "The rest of the states lies in shells that aren't named, such as most elements' outer s, or in no orbital, as between the atoms. At the lowest empty state it is so large that the named shells are a poor description. Most metals' empty p shells aren't projected on, so their neighbours' counts and shares take in part of that weight.", "The empty d shell of Sr is projected on for the shares, and not for the counts.", "The d shells of Sr and Cm are wide enough to take in part of the neighbours' states, so their weight in the filled states can be too high.", "The remaining notes are on the crystal's structure and ground state.", "Nearly all the compounds of Cm from which the hull is built are copies of like elements' compounds, so a missing competing phase is likelier than usual.", "The gap in r²SCAN is typically 20 to 30% too narrow, by our tests.", "With spin–orbit coupling a gap in r²SCAN is usually too narrow, so it needn't be nearer the real one than the gap without.", "r²SCAN can choose the wrong magnetic order, or give one to a crystal that really has none."], "values": {"filled_shells": {"Ga 4s": {"electrons_per_atom": 0.5, "centre_eV": -5.93, "lower_mark_eV": -7.6, "upper_mark_eV": -5.5}, "Ga 4p": {"electrons_per_atom": 0.8, "centre_eV": -3.84, "lower_mark_eV": -4.3, "upper_mark_eV": -2.8}, "Cm 6d": {"electrons_per_atom": 1.2, "centre_eV": -2.75, "lower_mark_eV": -4.4, "upper_mark_eV": -1.1}, "Cm 5f": {"electrons_per_atom": 7.1, "centre_eV": -1.18, "lower_mark_eV": -2.3, "upper_mark_eV": -0.4}, "O 2p": {"electrons_per_atom": 5.1, "centre_eV": -2.33, "lower_mark_eV": -4.3, "upper_mark_eV": -0.7}}, "shares_within_0.3_eV_of_the_valence_band_top_percent": {"O 2p": 61, "Cm 5f": 33, "Sr 4d": 2, "Cm 6d": 2, "the rest": 3}, "shares_within_0.3_eV_of_the_conduction_band_bottom_percent": {"Cm 5f": 70, "Cm 6d": 18, "O 2p": 4, "Sr 4d": 3, "Ga 4p": 1, "the rest": 4}, "shares_of_the_highest_filled_state_percent": {"O 2p": 61, "Cm 5f": 34, "Sr 4d": 2, "Cm 6d": 1, "the rest": 2}, "shares_of_the_lowest_empty_state_percent": {"Ga 4s": 8, "O 2p": 7, "Sr 4d": 4, "Cm 6d": 3, "Cm 5f": 1, "the rest": 77}}, "structure": {"cell": {"a": 9.523, "b": 9.516, "c": 11.261}, "sites": [["Sr", "8f", 0.25, 0.25, 0.25], ["Sr", "8h", 0, 0.173, 0], ["Ga", "8i", 0, 0, 0.2477], ["Cm", "8g", 0.3218, 0, 0], ["O", "8e", 0.25, 0.25, 0], ["O", "16m", 0, 0.1416, 0.3571], ["O", "16n", 0.1506, 0, 0.1445]], "relaxed_in": "r²SCAN", "starting_structure": "a guess, made by putting other elements into another crystal's structure, with its cell estimated from like compounds, by learned potentials and a fit to DFT's volumes"}, "ground_state": {"method": "r²SCAN", "program": "our DFT code", "energy_above_hull_meV_per_atom": 11, "magnetic_order": "antiferromagnetic"}, "run_times": {"this_property": ["Our DFT code, r²SCAN single point with density of states, 2 runs (18 atoms, 5×5×5 k-mesh, 10×10×10 k-mesh for the density of states, spin-polarised): 3.1 to 4.5 min each on 16 vCPUs (Intel Xeon).", "Of these, the runs added for the analysis of the shells (methods run: r²SCAN) used 72 vCPU-minutes.", "Of these, the runs added for the analysis of the band edges (methods run: r²SCAN) used 50 vCPU-minutes.", "A calculation may also rest on runs that weren't added for it."]}}